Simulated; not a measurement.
{"formula": "Y3ZrBi5", "space_group": "P6_3/mcm", "property": "Bader charges", "method": {"name": "r²SCAN+rVV10, with Bader's analysis of the density", "program": "our DFT code", "known_error": "In our tests on over 100 crystals, our DFT code's and VASP's mean charges of an element differed by 0.01 e in the median, and by about 0.3 e at most, in perchlorates, where our DFT code's match a calculation with all the electrons."}, "notes": ["Sites are numbered by element in the order of the structure's list, and are given only where an element's atoms differ by 0.05 e or more.", "A Bader charge is not an oxidation state: in a salt it's usually smaller, and in an alloy it also counts how the atoms share the space.", "Our own script averages the atoms' charges, and gives any maximum of the density on a bond between two like atoms of a non-metal or metalloid to those atoms.", "Electrons between the atoms, as in an electride, count as an atom's unless the density has a maximum there.", "The values leave out spin–orbit coupling."], "structure": {"cell": {"a": 9.51, "c": 6.379}, "sites": [["Y", "6g", 0.3804, 0, 0.25], ["Zr", "2b", 0, 0, 0], ["Bi", "4d", "1/3", "2/3", 0], ["Bi", "6g", 0.7301, 0, 0.25]], "relaxed_in": "r²SCAN+rVV10", "starting_structure": "a guess, made by putting other elements into another crystal's structure, and relaxing or resizing it with learned potentials"}, "values": {"mean_charges_e": {"Y": 1.62, "Zr": 1.21, "Bi": -1.21}, "charges_of_unlike_sites_e": {"Bi1": -1.0, "Bi2": -1.36}, "mean_basin_volumes_Å3": {"Y": 17.6, "Zr": 17.1, "Bi": 36.0}}, "ground_state": {"method": "r²SCAN+rVV10", "program": "our DFT code", "energy_above_hull_meV_per_atom": 70, "magnetic_order": "none"}, "run_times": {"this_property": ["Our DFT code, r²SCAN+rVV10 single point with Bader charges (18 atoms, 216 k-points): 28 s on 16 vCPUs (Intel Xeon)."]}}